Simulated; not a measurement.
{"formula": "Ga4Se3", "space_group": "Pnnm", "property": "orbital make-up of the electronic states", "method": {"name": "r²SCAN, with Löwdin's projections of the states", "program": "our DFT code", "known_error": "In our tests on 61 crystals, our DFT code and VASP agreed within 0.05 eV on a centre and 1 point on a share nine times in ten, but another choice of orbitals often changes a share by 10 to 60% of itself, and typically moves a centre by 0.1 eV, or by 0.3 for an early metal's d and 0.7 for a metal's p."}, "notes": ["Our DFT code projects the states on free atoms' orbitals, made orthogonal by Löwdin's method, and our own script averages over energy, so counts and shares are approximate.", "A shell's centre is the mean energy of the middle 80% of its filled states, over all its element's atoms, and its marks are the means around their 10% and 90% points. Its count includes its share of the bonds, so a formally empty shell has one too.", "Energies are from the valence-band top, and states are counted down to −17 eV. A shell may have gaps between its marks, so its centre is a mean and needn't be a level. Weight in a distant band can pull a mark far out, and the centre too.", "The shares of the highest filled and the lowest empty state are means over any states that are degenerate with them. Those within 0.3 eV can differ, since a flatter band nearby can outweigh that state.", "The rest of the states lies in shells that aren't named, such as most elements' outer s, or in no orbital, as between the atoms.", "These states are calculated without spin–orbit coupling, which would split Se 4p."], "structure": {"cell": {"a": 11.469, "b": 14.888, "c": 3.829}, "sites": [["Ga", "4g", 0.0429, 0.1982, 0], ["Ga", "4g", 0.1144, 0.4342, 0], ["Ga", "4g", 0.149, 0.056, 0], ["Ga", "4g", 0.1441, 0.7175, 0], ["Se", "4g", 0.3491, 0.4528, 0], ["Se", "4g", 0.3573, 0.1103, 0], ["Se", "4g", 0.3455, 0.7787, 0]], "relaxed_in": "r²SCAN", "starting_structure": "a guess, made by putting other elements into another crystal's structure, and relaxing or resizing it with learned potentials"}, "values": {"filled_shells": {"Ga 4s": {"electrons_per_atom": 1.3, "centre_eV": -5.42, "lower_mark_eV": -9.5, "upper_mark_eV": -1.1}, "Ga 4p": {"electrons_per_atom": 1.6, "centre_eV": null, "lower_mark_eV": null, "upper_mark_eV": -1.0}, "Se 4p": {"electrons_per_atom": 4.4, "centre_eV": -3.07, "lower_mark_eV": -6.3, "upper_mark_eV": -1.0}}, "shares_within_0.3_eV_of_the_valence_band_top_percent": {"Se 4p": 54, "Ga 4s": 25, "Ga 4p": 18, "the rest": 3}, "shares_within_0.3_eV_of_the_conduction_band_bottom_percent": {"Ga 4p": 59, "Ga 4s": 13, "Se 4p": 8, "the rest": 20}, "shares_of_the_highest_filled_state_percent": {"Se 4p": 52, "Ga 4s": 25, "Ga 4p": 19, "the rest": 4}, "shares_of_the_lowest_empty_state_percent": {"Ga 4p": 36, "Ga 4s": 32, "Se 4p": 12, "the rest": 20}}, "ground_state": {"method": "r²SCAN", "program": "our DFT code", "energy_above_hull_meV_per_atom": 110, "magnetic_order": "none"}, "notes_on_the_results": {"notes": ["Part of Ga 4p lies far down, among the s bands, which pull its lower mark down to −13.1 eV, and can pull its centre too, which comes out at −4.32 eV, so neither is given as a value.", "The remaining notes are on the crystal's structure and ground state.", "At its size, the gap in r²SCAN is typically 20 to 40% too narrow, by our tests, and can be under half the real one."]}, "run_times": {"this_property": ["Our DFT code, r²SCAN single point with density of states (28 atoms, 72 k-points, 300-point k-mesh for the density of states): 99 s on 16 vCPUs (AMD EPYC)."]}}